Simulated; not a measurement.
{"formula": "Y4Pt9Al24", "space_group": "P-1", "property": "Bader charges", "method": {"name": "r²SCAN, with Bader's analysis of the density", "program": "our DFT code", "known_error": "In our tests on over 100 crystals, our DFT code's and VASP's mean charges of an element differed by 0.01 e in the median, and by about 0.3 e at most, in perchlorates, where our DFT code's match a calculation with all the electrons."}, "notes": ["Sites are numbered by element in the order of the structure's list, and are given only where an element's atoms differ by 0.05 e or more.", "A Bader charge is not an oxidation state: in a salt it's usually smaller, and in an alloy it also counts how the atoms share the space.", "Our own script averages the atoms' charges, and gives any maximum of the density on a bond between two like atoms of a non-metal or metalloid to those atoms.", "Electrons between the atoms, as in an electride, count as an atom's unless the density has a maximum there.", "The values leave out spin–orbit coupling."], "values": {"mean_charges_e": {"Y": 1.57, "Pt": -4.63, "Al": 1.5}, "charges_of_unlike_sites_e": {"Pt1": -4.72, "Pt2": -4.6, "Pt3": -4.6, "Pt4": -4.7, "Pt5": -4.59, "Al1": 1.94, "Al2": 1.35, "Al3": 1.65, "Al4": 1.06, "Al5": 1.94, "Al6": 1.85, "Al7": 1.41, "Al8": 1.66, "Al9": 1.35, "Al10": 1.06, "Al11": 1.66, "Al12": 1.07}, "mean_basin_volumes_Å3": {"Y": 15.6, "Pt": 38.2, "Al": 9.1}, "electrons_outside_the_atoms_per_formula_unit": 0.56}, "structure": {"cell": {"a": 7.491, "b": 7.492, "c": 13.116, "alpha": 79.08, "beta": 84.55, "gamma": 60.12}, "sites": [["Y", "2i", 0.0014, 0.7322, 0.8079], ["Y", "2i", 0.332, 0.0623, 0.8079], ["Pt", "1a", 0, 0, 0], ["Pt", "2i", 0.0079, 0.1126, 0.6384], ["Pt", "2i", 0.3254, 0.4542, 0.6374], ["Pt", "2i", 0.3284, 0.3284, -0.0001], ["Pt", "2i", 0.3332, 0.2048, 0.3615], ["Al", "2i", -0.0006, 0.8141, 0.5588], ["Al", "2i", 0.0001, 0.6482, 0.0547], ["Al", "2i", 0.0068, 0.5558, 0.3303], ["Al", "2i", 0.1313, 0.8073, 0.1848], ["Al", "2i", 0.3334, 0.1469, 0.5588], ["Al", "2i", 0.3325, 0.5207, 0.4392], ["Al", "2i", 0.3331, 0.6819, 0.9548], ["Al", "2i", 0.3344, 0.8821, 0.3304], ["Al", "2i", 0.3336, 0.9817, 0.0547], ["Al", "2i", 0.336, 0.3986, 0.1834], ["Al", "2i", 0.3404, 0.7699, 0.6682], ["Al", "2i", 0.4591, 0.3971, 0.8162]], "relaxed_in": "r²SCAN", "starting_structure": "a guess, made by putting other elements into another crystal's structure, and relaxing or resizing it with learned potentials"}, "ground_state": {"method": "r²SCAN", "program": "our DFT code", "energy_above_hull_meV_per_atom": 0, "magnetic_order": "none"}, "notes_on_the_results": {"notes": ["The density has maxima away from the nuclei, whose 0.56 electrons per formula unit belong to no atom."]}, "run_times": {"this_property": ["Our DFT code, r²SCAN single point with Bader charges (37 atoms, 168 k-points): 1.9 min on 16 vCPUs (Intel Xeon)."]}}